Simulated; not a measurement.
{"material": "amorphous Si₇₀Al₁₈Y₁₂ oxide", "family": "silicate, aluminate and oxynitride glasses", "design": {"Al": 18, "Mg": 0, "Sr": 0, "La": 0, "Y": 12, "Sc": 0, "Ta": 0, "Ti": 0, "nitrogen": 0}, "nominal_atomic_percent": {"Si": 24.56, "Al": 6.32, "Y": 4.21, "O": 64.91}, "method": "One small cell of this glass, which a learned potential quenched from the melt. r²SCAN in the DFT code relaxed the atoms without spin, in a cell whose volume the potential had set, and HSE06 was run on the result. A gap lies between a cell's highest filled and lowest empty levels at Γ, so tail and defect states count. The formation energy is from the elements' crystals and O₂ and N₂ molecules, with no correction. The quench is many orders of magnitude faster than any real melt's, and the glass has no hydrogen or pores, so a deposited film may be denser or lighter. This composition may crystallise or unmix when it is really melted.", "check_against_measurements": "None of these values has been checked against measurements.", "atoms_in_the_cell": {"Al": 5, "O": 50, "Si": 19, "Y": 3}, "shows_crystalline_order": false, "formation_energy_ev_per_atom": -3.064, "r2scan_gap_ev": 5.357, "hse06_gap_ev": 6.464, "relaxation": {"converged": true, "steps": 7, "energy_change_ev": -0.067, "largest_force_left_ev_per_angstrom": 0.014}, "structure_from_the_learned_potential": {"cubic_cell_side_angstrom": 10.349, "positions_angstrom": {"Al": [[10.292, 8.891, 5.16], [7.416, 6.625, 3.897], [7.757, 9.9, 9.752], [9.263, 7.023, 0.498], [2.326, 0.212, 1.094]], "O": [[3.945, 4.896, 9.154], [6.559, 9.6, 2.405], [0.437, 4.332, 4.815], [2.178, 2.939, 3.261], [1.45, 7.315, 7.607], [6.733, 5.312, 2.816], [4.886, 2.616, 3.278], [2.298, 0.34, 7.866], [0.377, 6.985, 1.423], [9.846, 5.469, 7.003], [9.268, 0.102, 8.953], [8.336, 7.695, 2.905], [8.259, 1.442, 6.804], [4.814, 8.598, 6.977], [8.705, 9.668, 5.094], [9.173, 10.232, 2.429], [8.337, 8.645, 0.549], [3.022, 4.424, 6.627], [3.883, 6.634, 5.707], [3.41, 0.783, 10.251], [6.742, 3.566, 0.756], [6.795, 9.398, 8.444], [6.26, 0.01, 5.937], [0.875, 1.092, 1.342], [3.687, 4.825, 4.0], [4.068, 9.01, 4.538], [0.427, 9.898, 6.602], [1.326, 9.398, 4.23], [8.459, 2.649, 9.182], [8.913, 2.38, 1.48], [0.269, 1.96, 7.758], [3.637, 4.153, 1.413], [4.832, 0.79, 7.973], [2.856, 6.517, 0.457], [5.549, 4.441, 5.766], [8.131, 5.771, 0.609], [5.457, 5.899, 0.632], [1.821, 8.942, 0.43], [2.95, 2.671, 8.481], [10.154, 2.007, 3.678], [10.233, 7.142, 5.062], [9.944, 7.003, 9.205], [7.298, 1.53, 4.321], [1.607, 1.893, 5.571], [8.346, 5.363, 4.787], [6.229, 7.468, 4.857], [7.107, 0.936, 0.228], [1.359, 4.841, 8.679], [3.239, 10.287, 2.588], [2.629, 7.729, 2.683]], "Si": [[4.837, 7.887, 5.518], [0.499, 6.117, 8.109], [8.049, 9.092, 2.184], [9.906, 1.313, 2.213], [7.78, 0.539, 5.526], [3.961, 5.352, 0.353], [5.682, 9.873, 7.418], [6.79, 5.154, 1.169], [2.804, 4.24, 8.215], [1.874, 7.491, 1.261], [3.456, 1.185, 8.722], [1.001, 2.861, 4.368], [9.118, 1.563, 8.182], [4.082, 5.047, 5.569], [2.716, 9.063, 3.569], [1.174, 0.982, 6.82], [9.874, 5.608, 5.38], [7.778, 2.388, 0.316], [3.62, 3.603, 2.947]], "Y": [[6.792, 3.646, 4.307], [0.801, 8.984, 8.684], [5.329, 0.45, 3.551]]}}, "structure_relaxed_by_dft": {"cubic_cell_side_angstrom": 10.349, "positions_angstrom": {"Al": [[10.302, 8.904, 5.138], [7.398, 6.639, 3.899], [7.754, 9.892, 9.753], [9.255, 7.013, 0.488], [2.328, 0.195, 1.082]], "O": [[3.955, 4.896, 9.17], [6.562, 9.602, 2.433], [0.446, 4.341, 4.794], [2.2, 2.905, 3.257], [1.468, 7.294, 7.599], [6.731, 5.308, 2.821], [4.906, 2.648, 3.29], [2.317, 0.354, 7.819], [0.351, 6.983, 1.442], [9.876, 5.464, 6.99], [9.269, 0.1, 8.977], [8.338, 7.695, 2.911], [8.266, 1.41, 6.813], [4.794, 8.598, 6.987], [8.708, 9.665, 5.081], [9.173, 10.239, 2.416], [8.319, 8.64, 0.56], [3.015, 4.442, 6.644], [3.859, 6.64, 5.728], [3.402, 0.75, 10.216], [6.742, 3.557, 0.764], [6.804, 9.385, 8.432], [6.268, 10.328, 5.933], [0.889, 1.086, 1.345], [3.64, 4.839, 4.011], [4.044, 9.015, 4.548], [0.416, 9.907, 6.599], [1.317, 9.452, 4.199], [8.452, 2.649, 9.177], [8.924, 2.371, 1.452], [0.26, 1.965, 7.75], [3.647, 4.151, 1.43], [4.852, 0.785, 7.979], [2.823, 6.491, 0.473], [5.531, 4.444, 5.754], [8.119, 5.763, 0.599], [5.45, 5.9, 0.652], [1.811, 8.924, 0.439], [2.97, 2.677, 8.482], [10.159, 2.017, 3.66], [10.28, 7.153, 5.058], [9.965, 7.008, 9.2], [7.286, 1.52, 4.337], [1.591, 1.908, 5.562], [8.359, 5.396, 4.794], [6.207, 7.481, 4.85], [7.096, 0.931, 0.214], [1.368, 4.85, 8.698], [3.25, 10.285, 2.579], [2.605, 7.724, 2.701]], "Si": [[4.816, 7.885, 5.528], [0.506, 6.11, 8.112], [8.051, 9.096, 2.191], [9.912, 1.318, 2.198], [7.785, 0.527, 5.528], [3.957, 5.354, 0.37], [5.691, 9.861, 7.417], [6.787, 5.146, 1.174], [2.808, 4.254, 8.233], [1.849, 7.484, 1.284], [3.464, 1.183, 8.699], [1.006, 2.871, 4.345], [9.12, 1.55, 8.198], [4.062, 5.054, 5.566], [2.709, 9.076, 3.564], [1.159, 0.994, 6.808], [9.888, 5.624, 5.371], [7.773, 2.383, 0.307], [3.627, 3.617, 2.962]], "Y": [[6.816, 3.654, 4.332], [0.852, 8.961, 8.66], [5.336, 0.452, 3.571]]}}, "run_times": ["a learned potential's quench at 7 K/ps in LAMMPS, 4 melts to a run, 4 runs (399 atoms): 3,795 to 3,845 s each on 4 vCPUs (AMD EPYC).", "a learned potential's quench of 6 small cells in LAMMPS (80 atoms): 238 s on 4 vCPUs (AMD EPYC).", "r²SCAN relaxation, 6 runs (77 to 82 atoms): 35 to 85 s each on 16 vCPUs (AMD EPYC, Intel Xeon).", "r²SCAN single point, 6 runs (77 to 82 atoms): 7 to 32 s each on 16 vCPUs (AMD EPYC, Intel Xeon).", "HSE06 single point, 6 runs (77 to 82 atoms): 24 to 56 s each on 16 vCPUs (AMD EPYC)."]}